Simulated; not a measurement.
{"material": "R-3m NaErS₂(10-14) on P4mm PbTiO₃(100)", "family": "junctions of semiconductors and insulators", "design": {"substrate": "PbTiO3", "film": "NaErS2", "fit": 1}, "method": "One abrupt interface between two stoichiometric slabs in vacuum, at 0 K, with the film strained to the substrate. Indices are on the axes of each space group's standard setting. Each crystal was relaxed beforehand in r²SCAN+rVV10 in VASP. The learned potential PET-MAD ranked its faces and endings, and with D3 chose the arrangement, and but for magnetic metals and some other magnets set the film's thinning and inner displacements and each slab's far face, which DFT holds as they are. r²SCAN+rVV10 in our DFT code (PAW, 480 eV, dipole correction) relaxed up to 6 Å on each side of the interface, and the same atoms of each slab alone, for up to three pairs of endings. The values are those of the pair with the highest work of separation less the cost of its two cuts, which is the potential's less what the bare slabs gain in DFT. Band edges are those of the unstrained bulk crystals in HSE06, plus any spin–orbit shift from r²SCAN in VASP, lined up by the atoms' potentials in each slab's middle, and followed to the interface along any field there.", "check_against_measurements": {"summary": "The valence offsets were compared with published measurements on 103 pairs, whatever face was measured, and the conduction offsets on 40, many of them derived from measured gaps. They were 0.91 and 0.93 eV off (root mean square). Half of the valence offsets were within 0.38 eV, but 19 missed by over 1 eV, and the worst by 3.9 eV. Sorted afterwards, those with a face that is said to be made neutral by a partly filled plane, or with a warning of a field, did no better than predicting no change, and those with a gap of over 6 eV were about 1.2 eV off. The work and the dipole are unchecked. About a fifth of the library was added after this comparison: most of its magnets, ordered alloys and semimetals, every crystal of over 24 atoms, and those with Pr, Nd or a noble gas.", "properties": {"valence offset": {"bar": "missed, with a mean error in a change of 0.92 eV, against a bar of 0.35 and 1.76 for predicting no change", "least_change_taken_as_resolved": "0.95 eV"}, "conduction offset": {"bar": "missed, with a mean error in a change of 0.70 eV, against a bar of 0.35 and 1.42 for predicting no change", "least_change_taken_as_resolved": "0.95 eV"}}}, "known_limit": "Where our DFT code holds a lanthanide's 4f shell in the core, it uses pslibrary's PAW files with an added f projector. That projector was set by agreement with VASP, so a repeat in VASP isn't wholly independent.", "warnings": ["The 4f electrons of Er are held in the core, as for a trivalent atom, by pslibrary's PAW files with an added f projector that was set by agreement with VASP.", "Nothing tests how far the two crystals would react in time, or whether this interface could be grown. Other faces, endings or oxygen contents can give very different values."], "substrate": {"formula": "PbTiO3", "space_group": "P4mm", "lattice_lengths_A": [3.895, 3.895, 4.133], "face": "(100)", "cells_in_the_ending": 1, "outer_planes_before_relaxing": "TiO₂, PbO at 1.9 Å", "on_the_relaxed_bare_face": "each element's outermost atom lies at a depth of 0.0 Å for O, 0.2 Å for Ti and 1.7 Å for Pb", "hse06_gap_eV": 2.86, "r2scan_rvv10_gap_without_spin_orbit_coupling_eV": 2.0, "spin_orbit_coupling_included": true, "bare_ionisation_energy_eV": 6.21, "bare_electron_affinity_eV": 3.35}, "film": {"formula": "NaErS2", "space_group": "R-3m", "lattice_lengths_A": [3.914, 3.914, 19.637], "face": "(10-14)", "cells_in_the_ending": 1, "outer_planes_before_relaxing": "NaErS₂, NaErS₂ at 2.9 Å", "on_the_relaxed_bare_face": "each element's outermost atom lies at a depth of 0.0 Å for S, 0.1 Å for Na and 0.3 Å for Er", "note": "The lattice lengths are the unstrained crystal's, and the bare levels the strained film's.", "hse06_gap_eV": 3.14, "r2scan_rvv10_gap_without_spin_orbit_coupling_eV": 2.64, "spin_orbit_coupling_included": true, "bare_ionisation_energy_eV": 5.82, "bare_electron_affinity_eV": 2.68}, "fit": "1 cell of NaErS₂(10-14) on 2 of PbTiO₃(100), with [1-210] along [010], in 32.2 Å² and 78 atoms; the film is strained by +3.9% and −0.5% in the plane and −0.6% along its normal", "values": {"valence_offset_eV": 0.97, "conduction_offset_eV": 1.25, "work_of_separation_J_per_m2": 1.69, "shortest_distance_across_A": 2.39, "interface_dipole_eV": 0.59, "alignment": "staggered (type II), with the lower conduction edge in PbTiO₃ and the higher valence edge in NaErS₂"}, "standard_errors": {}, "definitions": {"valence_offset_eV": "The film's valence edge less the substrate's.", "conduction_offset_eV": "The film's conduction edge less the substrate's.", "work_of_separation_J_per_m2": "The energy to part the interface into two relaxed slabs, with the film still strained.", "shortest_distance_across_A": "The shortest distance between an atom of the substrate and one of the film.", "interface_dipole_eV": "How far joining raises the film's levels against the substrate's, from where a common vacuum level puts them."}, "search": ["the learned potential PET-MAD, with D3's dispersion, relaxed 32 placings of 2 pairs of endings, and has a work of separation of 1.77 J/m² for this one", "PbTiO₃ ends, before relaxing and in one cell of its face, in TiO₂, PbO at 1.9 Å", "NaErS₂ ends, before relaxing and in one cell of its face, in NaErS₂, NaErS₂ at 2.9 Å", "the potential has no spin, and was given Y in place of Er"], "other_endings": ["in the same DFT with PbTiO₃ ending in PbO, TiO₂ at 1.9 Å, which ranks 0.75 J/m² behind: valence offset +0.43 eV, conduction offset +0.71 eV, dipole +1.11 eV and work of separation 0.96 J/m², with a bare ionisation energy of 5.14 eV for PbTiO₃ and Er–O nearest across (its joined cell's furthest atom, of Pb, moved 0.20 Å)"], "bonding": "shortest distance across 2.39 Å (S–Ti, the film's atom first); contacts within 1.17 times their covalent radii and 0.7 Å of both atoms' shortest: S–Ti 6.2 per nm² at 2.39–2.41 Å, Er–O 12.4 per nm² at 2.45–2.73 Å", "structure": {"cell_A": [[3.895, 0.0, 0.0], [0.0, 8.266, 0.0], [0.0, 0.0, 50.4]], "symbols": "Pb O Ti O O Pb O Ti O O Pb O Ti O O Pb O Ti O O Pb O Ti O O Pb O Ti O O Pb O Ti O O Pb O Ti O O Pb O Ti O O Pb O Ti O O S Na Er S S Na Er S S Na Er S S Na Er S S Na Er S S Na Er S S Na Er S", "substrate_atoms": 50, "positions_from_the_learned_potential_A": [[0.01, 8.09, 6.92], [1.95, 2.58, 6.9], [1.95, 2.21, 8.75], [1.94, 0.44, 8.76], [3.89, 2.58, 8.78], [0.01, 8.25, 10.78], [1.94, 2.56, 10.76], [1.95, 2.23, 12.69], [1.95, 0.44, 12.69], [0.0, 2.54, 12.69], [0.0, 0.02, 14.64], [1.95, 2.54, 14.64], [1.95, 2.23, 16.59], [1.95, 0.44, 16.59], [0.0, 2.54, 16.59], [0.0, 0.02, 18.53], [1.95, 2.54, 18.53], [1.95, 2.22, 20.47], [1.95, 0.45, 20.46], [0.0, 2.56, 20.47], [3.89, 8.25, 22.44], [1.96, 2.54, 22.4], [1.91, 2.3, 24.34], [1.95, 0.47, 24.5], [0.01, 2.39, 24.37], [0.01, 3.96, 6.92], [1.95, 6.71, 6.9], [1.95, 6.35, 8.75], [1.94, 4.57, 8.76], [3.89, 6.71, 8.78], [0.01, 4.12, 10.78], [1.94, 6.69, 10.76], [1.95, 6.36, 12.69], [1.95, 4.58, 12.69], [0.0, 6.68, 12.69], [0.0, 4.15, 14.64], [1.95, 6.68, 14.64], [1.95, 6.36, 16.59], [1.95, 4.58, 16.59], [0.0, 6.68, 16.59], [0.0, 4.15, 18.53], [1.95, 6.68, 18.53], [1.95, 6.37, 20.48], [1.95, 4.59, 20.5], [3.9, 6.68, 20.48], [3.88, 4.14, 22.39], [1.95, 6.7, 22.42], [1.95, 6.3, 24.39], [1.95, 4.54, 24.35], [0.0, 6.77, 24.39], [1.95, 5.92, 43.5], [0.0, 8.09, 43.39], [3.89, 4.11, 43.23], [1.95, 2.15, 43.34], [3.89, 3.92, 40.59], [1.94, 6.14, 40.61], [1.95, 1.97, 40.61], [3.89, 0.05, 40.52], [1.94, 1.93, 37.85], [3.89, 4.1, 37.78], [3.89, 8.24, 37.78], [1.95, 6.28, 37.7], [3.89, 8.2, 35.08], [1.95, 2.1, 35.0], [1.95, 6.24, 35.0], [3.89, 4.28, 34.93], [1.94, 6.2, 32.31], [3.89, 0.1, 32.23], [3.89, 4.24, 32.23], [1.95, 2.28, 32.15], [3.89, 4.16, 29.52], [1.94, 6.42, 29.48], [1.94, 2.19, 29.44], [3.89, 0.33, 29.18], [1.95, 2.31, 26.77], [3.89, 4.45, 26.62], [3.89, 0.28, 26.13], [1.95, 6.67, 26.75]], "relaxed_positions_A": [[0.01, 8.09, 6.92], [1.95, 2.58, 6.9], [1.95, 2.21, 8.75], [1.94, 0.44, 8.76], [3.89, 2.58, 8.78], [0.01, 8.25, 10.78], [1.94, 2.56, 10.76], [1.95, 2.23, 12.69], [1.95, 0.44, 12.69], [0.0, 2.54, 12.69], [0.0, 0.02, 14.64], [1.95, 2.54, 14.64], [1.95, 2.23, 16.59], [1.95, 0.44, 16.59], [0.0, 2.54, 16.59], [0.0, 0.02, 18.53], [1.95, 2.54, 18.53], [1.95, 2.23, 20.47], [1.95, 0.45, 20.46], [-0.0, 2.56, 20.48], [3.9, 8.26, 22.42], [1.95, 2.54, 22.42], [1.95, 2.28, 24.35], [1.95, 0.46, 24.51], [0.0, 2.36, 24.36], [0.01, 3.96, 6.92], [1.95, 6.71, 6.9], [1.95, 6.35, 8.75], [1.94, 4.57, 8.76], [3.89, 6.71, 8.78], [0.01, 4.12, 10.78], [1.94, 6.69, 10.76], [1.95, 6.36, 12.69], [1.95, 4.58, 12.69], [0.0, 6.68, 12.69], [0.0, 4.15, 14.64], [1.95, 6.68, 14.64], [1.95, 6.36, 16.59], [1.95, 4.58, 16.59], [0.0, 6.68, 16.59], [0.0, 4.15, 18.53], [1.95, 6.68, 18.53], [1.95, 6.36, 20.48], [1.95, 4.59, 20.49], [3.89, 6.68, 20.48], [3.9, 4.13, 22.43], [1.95, 6.7, 22.43], [1.95, 6.32, 24.39], [1.95, 4.55, 24.35], [-0.0, 6.8, 24.41], [1.95, 5.88, 43.44], [0.0, 8.05, 43.34], [3.89, 4.07, 43.18], [1.95, 2.11, 43.28], [3.89, 3.88, 40.54], [1.94, 6.09, 40.56], [1.95, 1.93, 40.55], [3.89, 0.01, 40.47], [1.94, 1.89, 37.8], [3.89, 4.06, 37.72], [3.89, 8.2, 37.72], [1.95, 6.24, 37.65], [3.89, 8.16, 35.03], [1.95, 2.06, 34.95], [1.95, 6.2, 34.95], [3.89, 4.24, 34.88], [1.94, 6.16, 32.25], [3.89, 0.06, 32.18], [3.89, 4.19, 32.18], [1.95, 2.23, 32.1], [3.89, 4.13, 29.5], [1.95, 6.42, 29.47], [1.95, 2.18, 29.43], [3.89, 0.35, 29.13], [1.95, 2.31, 26.76], [3.89, 4.45, 26.62], [3.9, 0.28, 26.13], [1.95, 6.69, 26.75]], "largest_force_eV_per_A": 0.057}, "notes_on_the_results": {"warnings": ["In the slab of NaErS₂, the elements' potentials have shifted from the bulk's by amounts that differ by 0.27 eV, and their mean places its edges."]}, "run_times": ["structure search with the learned potential PET-MAD and D3 (78 atoms): 206 s on 16 vCPUs (AMD EPYC).", "r²SCAN+rVV10 potentials and edges of a bulk crystal in our DFT code, 2 runs (4 to 5 atoms): 4 to 5 s each on 16 vCPUs (AMD EPYC).", "HSE06 band edges of a bulk crystal in our DFT code (5 atoms): 10 s on 16 vCPUs (AMD EPYC).", "HSE06 band edges of a bulk crystal in our DFT code (4 atoms): 14 s on 16 vCPUs (AMD EPYC).", "r²SCAN+rVV10 relaxation of a slab in our DFT code, 5 runs (28 to 78 atoms): 43 to 101 s each on 16 vCPUs (Intel Xeon).", "r²SCAN+rVV10 single point of a slab in our DFT code, 5 runs (28 to 78 atoms): 27 to 105 s each on 16 vCPUs (AMD EPYC, Intel Xeon)."]}